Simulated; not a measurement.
{"material": "R-3m RbTmS₂(10-14) on R3m CsGeI₃(11-20)", "family": "junctions of semiconductors and insulators", "design": {"substrate": "CsGeI3", "film": "RbTmS2", "fit": 1}, "method": "One abrupt interface between two stoichiometric slabs in vacuum, at 0 K, with the film strained to the substrate. Indices are on the axes of each space group's standard setting. Each crystal was relaxed beforehand in r²SCAN+rVV10 in VASP. The learned potential PET-MAD ranked its faces and endings, and with D3 chose the arrangement, and but for magnetic metals and some other magnets set the film's thinning and inner displacements and each slab's far face, which DFT holds as they are. r²SCAN+rVV10 in our DFT code (PAW, 480 eV, dipole correction) relaxed up to 6 Å on each side of the interface, and the same atoms of each slab alone, for up to three pairs of endings. The values are those of the pair with the highest work of separation less the cost of its two cuts, which is the potential's less what the bare slabs gain in DFT. Band edges are those of the unstrained bulk crystals in HSE06, plus any spin–orbit shift from r²SCAN in VASP, lined up by the atoms' potentials in each slab's middle, and followed to the interface along any field there.", "check_against_measurements": {"summary": "The valence offsets were compared with published measurements on 103 pairs, whatever face was measured, and the conduction offsets on 40, many of them derived from measured gaps. They were 0.91 and 0.93 eV off (root mean square). Half of the valence offsets were within 0.38 eV, but 19 missed by over 1 eV, and the worst by 3.9 eV. Sorted afterwards, those with a face that is said to be made neutral by a partly filled plane, or with a warning of a field, did no better than predicting no change, and those with a gap of over 6 eV were about 1.2 eV off. The work and the dipole are unchecked. About a fifth of the library was added after this comparison: most of its magnets, ordered alloys and semimetals, every crystal of over 24 atoms, and those with Pr, Nd or a noble gas.", "properties": {"valence offset": {"bar": "missed, with a mean error in a change of 0.92 eV, against a bar of 0.35 and 1.76 for predicting no change", "least_change_taken_as_resolved": "0.95 eV"}, "conduction offset": {"bar": "missed, with a mean error in a change of 0.70 eV, against a bar of 0.35 and 1.42 for predicting no change", "least_change_taken_as_resolved": "0.95 eV"}}}, "known_limit": "Where our DFT code holds a lanthanide's 4f shell in the core, it uses pslibrary's PAW files with an added f projector. That projector was set by agreement with VASP, so a repeat in VASP isn't wholly independent.", "warnings": ["The 4f electrons of Tm are held in the core, as for a trivalent atom, by pslibrary's PAW files with an added f projector that was set by agreement with VASP.", "Nothing tests how far the two crystals would react in time, or whether this interface could be grown. Other faces, endings or oxygen contents can give very different values."], "caution": "Some of these results are doubtful; see the notes after them.", "substrate": {"formula": "CsGeI3", "space_group": "R3m", "lattice_lengths_A": [8.339, 8.339, 10.515], "face": "(11-20)", "cells_in_the_ending": 1, "outer_planes_before_relaxing": "I, CsGeI at 2.1 Å (the cut goes through a plane of I₂, and leaves it partly filled, with I)", "on_the_relaxed_bare_face": "each element's outermost atom lies at a depth of 0.0 Å for I, 1.6 Å for Ge and 2.1 Å for Cs", "hse06_gap_eV": 1.07, "r2scan_rvv10_gap_without_spin_orbit_coupling_eV": 0.84, "spin_orbit_coupling_included": true, "bare_ionisation_energy_eV": 5.2, "bare_electron_affinity_eV": 4.13}, "film": {"formula": "RbTmS2", "space_group": "R-3m", "lattice_lengths_A": [3.982, 3.982, 22.815], "face": "(10-14)", "cells_in_the_ending": 1, "outer_planes_before_relaxing": "RbTmS, S at 0.5 Å, RbTmS at 3.1 Å", "on_the_relaxed_bare_face": "each element's outermost atom lies at a depth of 0.0 Å for Rb, 0.2 Å for S and 0.7 Å for Tm", "note": "The lattice lengths are the unstrained crystal's, and the bare levels the strained film's.", "hse06_gap_eV": 3.18, "r2scan_rvv10_gap_without_spin_orbit_coupling_eV": 2.65, "spin_orbit_coupling_included": true, "bare_ionisation_energy_eV": 4.78, "bare_electron_affinity_eV": 1.6}, "fit": "3 cells of RbTmS₂(10-14) on 2 of CsGeI₃(11-20), with [20-2-1] along [1-102], in 101.3 Å² and 144 atoms; the film is strained by +0.1% and −4.7% in the plane and +1.3% along its normal", "values": {"valence_offset_eV": 0.35, "conduction_offset_eV": 2.46, "work_of_separation_J_per_m2": 0.23, "shortest_distance_across_A": 3.34, "interface_dipole_eV": -0.07, "alignment": "staggered (type II), with the lower conduction edge in CsGeI₃ and the higher valence edge in RbTmS₂"}, "standard_errors": {}, "definitions": {"valence_offset_eV": "The film's valence edge less the substrate's.", "conduction_offset_eV": "The film's conduction edge less the substrate's.", "work_of_separation_J_per_m2": "The energy to part the interface into two relaxed slabs, with the film still strained.", "shortest_distance_across_A": "The shortest distance between an atom of the substrate and one of the film.", "interface_dipole_eV": "How far joining raises the film's levels against the substrate's, from where a common vacuum level puts them."}, "search": ["the learned potential PET-MAD, with D3's dispersion, relaxed 32 placings, and has a work of separation of 0.28 J/m² for this one", "CsGeI₃ ends, before relaxing and in one cell of its face, in I, CsGeI at 2.1 Å (the cut goes through a plane of I₂, and leaves it partly filled, with I)", "RbTmS₂ ends, before relaxing and in one cell of its face, in RbTmS, S at 0.5 Å, RbTmS at 3.1 Å", "the potential has no spin, and was given Y in place of Tm"], "other_endings": [], "bonding": "shortest distance across 3.34 Å (Tm–I, the film's atom first); contacts within 1.17 times their covalent radii and 0.7 Å of both atoms' shortest: Tm–I 2.0 per nm² at 3.34–3.36 Å, S–Cs 1.0 per nm² at 3.91 Å, Rb–I 2.0 per nm² at 3.92–4.16 Å, Tm–Cs 1.0 per nm² at 4.93 Å", "structure": {"cell_A": [[0.233, 8.501, 0.0], [-11.911, 0.0, 0.0], [0.0, 0.0, 60.48]], "symbols": "I Cs Ge I I I Cs Ge I I I Cs Ge I I I Cs Ge I I I Cs Ge I I I Cs Ge I I I Cs Ge I I I Cs Ge I I I Cs Ge I I I Cs Ge I I I Cs Ge I I I Cs Ge I I S Rb Tm S S Rb Tm S S Rb Tm S S Rb Tm S S Rb Tm S S Rb Tm S S Rb Tm S S Rb Tm S S Rb Tm S S Rb Tm S S Rb Tm S S Rb Tm S S Rb Tm S S Rb Tm S S Rb Tm S S Rb Tm S S Rb Tm S S Rb Tm S S Rb Tm S S Rb Tm S S Rb Tm S", "substrate_atoms": 60, "positions_from_the_learned_potential_A": [[-2.78, 2.8, 7.31], [-11.75, 4.22, 9.46], [-2.77, 0.59, 8.9], [-0.06, 0.03, 8.98], [-2.92, 1.97, 11.28], [-2.81, 6.31, 11.21], [0.23, 8.5, 13.32], [-2.68, 4.5, 13.32], [0.06, 4.21, 13.32], [-2.83, 6.32, 15.38], [-2.95, 2.07, 15.42], [0.11, 4.25, 17.49], [-2.8, 0.25, 17.49], [0.18, 8.47, 17.49], [-2.95, 2.07, 19.55], [-2.83, 6.32, 19.59], [0.23, 8.5, 21.66], [-2.68, 4.5, 21.66], [0.06, 4.21, 21.66], [-2.83, 6.32, 23.72], [-2.95, 2.07, 23.76], [0.11, 4.25, 25.83], [-2.8, 0.25, 25.83], [0.18, 8.47, 25.83], [-2.92, 2.04, 28.02], [-2.85, 6.08, 27.75], [-11.9, 0.15, 29.74], [-2.75, 4.72, 30.06], [0.05, 4.34, 30.21], [-2.84, 7.08, 31.52], [-8.74, 2.8, 7.31], [-5.79, 4.22, 9.46], [-8.73, 0.59, 8.9], [-6.01, 0.03, 8.98], [-8.87, 1.97, 11.28], [-8.77, 6.31, 11.21], [-5.72, 8.5, 13.32], [-8.63, 4.5, 13.32], [-5.89, 4.21, 13.32], [-8.78, 6.32, 15.38], [-8.9, 2.07, 15.42], [-5.84, 4.25, 17.49], [-8.75, 0.25, 17.49], [-5.78, 8.47, 17.49], [-8.9, 2.07, 19.55], [-8.78, 6.32, 19.59], [-5.72, 8.5, 21.66], [-8.63, 4.5, 21.66], [-5.89, 4.21, 21.66], [-8.78, 6.32, 23.72], [-8.9, 2.07, 23.76], [-5.84, 4.25, 25.83], [-8.75, 0.25, 25.83], [-5.78, 8.47, 25.83], [-8.91, 2.04, 28.02], [-8.79, 6.08, 27.77], [-5.94, 0.25, 29.78], [-8.68, 4.73, 30.09], [-5.9, 4.23, 30.26], [-8.61, 7.1, 31.52], [-1.76, 4.24, 52.99], [-3.84, 1.73, 53.17], [-3.73, 5.93, 52.47], [-1.72, 7.81, 52.44], [-3.72, 5.94, 49.82], [-1.83, 3.48, 49.74], [-1.71, 7.82, 49.67], [-11.84, 1.1, 49.41], [-1.71, 7.69, 46.89], [-3.78, 5.24, 46.63], [-3.9, 0.99, 46.63], [-1.88, 2.79, 46.36], [-3.88, 0.9, 43.9], [-1.75, 6.95, 43.64], [-1.86, 2.7, 43.64], [-11.76, 4.5, 43.37], [-1.85, 2.6, 40.92], [-3.92, 0.15, 40.65], [-3.8, 4.4, 40.65], [-1.79, 6.2, 40.38], [-3.8, 4.28, 37.92], [-1.91, 1.92, 37.4], [-1.8, 6.06, 37.61], [-11.68, 7.95, 37.45], [-1.75, 5.95, 34.92], [-11.79, 3.61, 33.91], [-11.68, 7.87, 34.81], [-1.96, 1.07, 34.18], [-5.73, 4.24, 52.99], [-7.81, 1.73, 53.17], [-7.7, 5.93, 52.47], [-5.69, 7.81, 52.44], [-7.69, 5.94, 49.82], [-5.8, 3.48, 49.74], [-5.68, 7.82, 49.67], [-3.9, 1.1, 49.41], [-5.68, 7.69, 46.89], [-7.75, 5.24, 46.63], [-7.87, 0.99, 46.63], [-5.85, 2.79, 46.36], [-7.85, 0.9, 43.9], [-5.72, 6.95, 43.64], [-5.83, 2.7, 43.64], [-3.82, 4.5, 43.37], [-5.82, 2.6, 40.92], [-7.89, 0.15, 40.65], [-7.77, 4.4, 40.65], [-5.76, 6.2, 40.38], [-7.76, 4.27, 37.91], [-5.85, 1.95, 37.2], [-5.75, 6.07, 37.59], [-3.75, 7.95, 37.35], [-5.74, 5.93, 34.85], [-3.86, 3.62, 33.63], [-3.72, 7.81, 34.65], [-5.94, 0.97, 33.96], [-9.7, 4.24, 52.99], [-11.78, 1.73, 53.17], [-11.67, 5.93, 52.47], [-9.66, 7.81, 52.44], [-11.66, 5.94, 49.82], [-9.77, 3.48, 49.74], [-9.65, 7.82, 49.67], [-7.87, 1.1, 49.41], [-9.65, 7.69, 46.89], [-11.72, 5.24, 46.63], [-11.84, 0.99, 46.63], [-9.82, 2.79, 46.36], [-11.82, 0.9, 43.9], [-9.69, 6.95, 43.64], [-9.8, 2.7, 43.64], [-7.79, 4.5, 43.37], [-9.79, 2.6, 40.92], [-11.86, 0.15, 40.65], [-11.74, 4.4, 40.65], [-9.73, 6.2, 40.38], [-11.74, 4.28, 37.91], [-9.81, 1.92, 37.43], [-9.72, 6.06, 37.61], [-7.7, 7.94, 37.35], [-9.75, 5.95, 34.91], [-7.82, 3.61, 33.75], [-7.72, 7.8, 34.65], [-9.92, 1.07, 34.2]], "relaxed_positions_A": [[-2.78, 2.8, 7.31], [-11.75, 4.22, 9.46], [-2.77, 0.59, 8.9], [-0.06, 0.03, 8.98], [-2.92, 1.97, 11.28], [-2.81, 6.31, 11.21], [0.23, 8.5, 13.32], [-2.68, 4.5, 13.32], [0.06, 4.21, 13.32], [-2.83, 6.32, 15.38], [-2.95, 2.07, 15.42], [0.11, 4.25, 17.49], [-2.8, 0.25, 17.49], [0.18, 8.47, 17.49], [-2.95, 2.07, 19.55], [-2.83, 6.32, 19.59], [0.23, 8.5, 21.66], [-2.68, 4.5, 21.66], [0.06, 4.21, 21.66], [-2.83, 6.32, 23.72], [-2.95, 2.07, 23.76], [0.11, 4.25, 25.83], [-2.8, 0.25, 25.83], [0.18, 8.47, 25.83], [-2.92, 2.01, 27.96], [-2.85, 6.08, 27.71], [-11.89, 0.33, 29.96], [-2.76, 4.8, 30.07], [0.07, 4.41, 30.22], [-2.79, 7.11, 31.49], [-8.74, 2.8, 7.31], [-5.79, 4.22, 9.46], [-8.73, 0.59, 8.9], [-6.01, 0.03, 8.98], [-8.87, 1.97, 11.28], [-8.77, 6.31, 11.21], [-5.72, 8.5, 13.32], [-8.63, 4.5, 13.32], [-5.89, 4.21, 13.32], [-8.78, 6.32, 15.38], [-8.9, 2.07, 15.42], [-5.84, 4.25, 17.49], [-8.75, 0.25, 17.49], [-5.78, 8.47, 17.49], [-8.9, 2.07, 19.55], [-8.78, 6.32, 19.59], [-5.72, 8.5, 21.66], [-8.63, 4.5, 21.66], [-5.89, 4.21, 21.66], [-8.78, 6.32, 23.72], [-8.9, 2.07, 23.76], [-5.84, 4.25, 25.83], [-8.75, 0.25, 25.83], [-5.78, 8.47, 25.83], [-8.89, 2.02, 27.96], [-8.79, 6.1, 27.73], [-5.94, 0.39, 30.04], [-8.66, 4.82, 30.09], [-5.87, 4.34, 30.24], [-8.64, 7.12, 31.51], [-1.76, 4.26, 52.83], [-3.84, 1.75, 53.01], [-3.73, 5.95, 52.31], [-1.72, 7.84, 52.28], [-3.72, 5.96, 49.66], [-1.83, 3.5, 49.58], [-1.71, 7.84, 49.5], [-11.84, 1.13, 49.25], [-1.7, 7.72, 46.73], [-3.78, 5.26, 46.47], [-3.89, 1.01, 46.47], [-1.88, 2.81, 46.2], [-3.87, 0.92, 43.74], [-1.74, 6.97, 43.48], [-1.86, 2.72, 43.48], [-11.76, 4.52, 43.21], [-1.84, 2.63, 40.75], [-3.92, 0.18, 40.49], [-3.8, 4.43, 40.49], [-1.79, 6.23, 40.22], [-3.8, 4.31, 37.77], [-1.91, 1.91, 37.39], [-1.8, 6.06, 37.53], [-11.68, 7.92, 37.35], [-1.75, 5.97, 34.86], [-11.79, 3.57, 34.04], [-11.68, 7.82, 34.78], [-1.96, 0.99, 34.12], [-5.73, 4.26, 52.83], [-7.81, 1.75, 53.01], [-7.7, 5.95, 52.31], [-5.69, 7.84, 52.28], [-7.69, 5.96, 49.66], [-5.8, 3.5, 49.58], [-5.68, 7.84, 49.5], [-3.9, 1.13, 49.25], [-5.67, 7.72, 46.73], [-7.75, 5.26, 46.47], [-7.86, 1.01, 46.47], [-5.85, 2.81, 46.2], [-7.84, 0.92, 43.74], [-5.71, 6.97, 43.48], [-5.83, 2.72, 43.48], [-3.82, 4.52, 43.21], [-5.81, 2.63, 40.75], [-7.89, 0.18, 40.49], [-7.77, 4.43, 40.49], [-5.76, 6.23, 40.22], [-7.76, 4.31, 37.77], [-5.86, 1.92, 37.27], [-5.76, 6.06, 37.5], [-3.76, 7.91, 37.26], [-5.74, 5.96, 34.78], [-3.85, 3.58, 33.8], [-3.73, 7.79, 34.65], [-5.94, 0.92, 33.92], [-9.7, 4.26, 52.83], [-11.78, 1.75, 53.01], [-11.67, 5.95, 52.31], [-9.66, 7.84, 52.28], [-11.66, 5.96, 49.66], [-9.77, 3.5, 49.58], [-9.65, 7.84, 49.5], [-7.87, 1.13, 49.25], [-9.64, 7.72, 46.73], [-11.72, 5.26, 46.47], [-11.83, 1.01, 46.47], [-9.82, 2.81, 46.2], [-11.81, 0.92, 43.74], [-9.68, 6.97, 43.48], [-9.8, 2.72, 43.48], [-7.79, 4.52, 43.21], [-9.78, 2.63, 40.75], [-11.86, 0.18, 40.49], [-11.74, 4.43, 40.49], [-9.73, 6.23, 40.22], [-11.73, 4.31, 37.78], [-9.82, 1.9, 37.4], [-9.72, 6.06, 37.53], [-7.7, 7.91, 37.26], [-9.75, 5.97, 34.85], [-7.82, 3.57, 33.9], [-7.72, 7.78, 34.65], [-9.93, 0.98, 34.13]], "largest_force_eV_per_A": 0.052}, "notes_on_the_results": {"warnings": ["CsGeI₃'s bare levels, and so the dipole, are those of its partly filled plane, and may be far from a real surface's. So may the line-up, where the crystals hardly bond.", "In the slab of RbTmS₂, the elements' potentials have shifted from the bulk's by amounts that differ by 0.29 eV, and their mean places its edges."]}, "run_times": ["structure search with the learned potential PET-MAD and D3 (144 atoms): 195 s on 16 vCPUs (AMD EPYC).", "r²SCAN+rVV10 potentials and edges of a bulk crystal in our DFT code, 2 runs (4 to 5 atoms): 6 to 18 s each on 16 vCPUs (AMD EPYC).", "HSE06 band edges of a bulk crystal in our DFT code (5 atoms): 12 s on 16 vCPUs (AMD EPYC).", "HSE06 band edges of a bulk crystal in our DFT code (4 atoms): 45 s on 16 vCPUs (AMD EPYC).", "r²SCAN+rVV10 relaxation of a slab in our DFT code, 3 runs (60 to 144 atoms): 63 to 1,177 s each on 16 vCPUs (AMD EPYC, Intel Xeon).", "r²SCAN+rVV10 single point of a slab in our DFT code, 3 runs (60 to 144 atoms): 45 to 262 s each on 16 vCPUs (AMD EPYC)."]}